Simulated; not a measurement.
{"property": "binding of a point defect to a dislocation", "host": "Ta", "host_structure": "bcc", "dislocation": "⟨100⟩ edge dislocation", "burgers_vector": "⟨100⟩, 3.28 Å long", "line": "⟨011⟩", "glide_plane": "{011}", "defect": "interstitial He", "series": ["Interstitials at the ⟨100⟩ edge dislocation in Ta, by defect", "Interstitial He at the dislocations of Ta, by dislocation", "Interstitial He at the ⟨100⟩ edge dislocation in bcc elements, by host"], "definition": "The defect's energy in the perfect crystal less that at its best place found at the core, each over the same cell without it, so that a positive value means attraction. The defect is defined by the atoms added and removed, and may take any shape.", "cell": "A periodic cell of 408 atoms, 9.3 Å long along the line, has two straight dislocations of opposite sign. Each lies 19 Å from the nearest other, and the cell was strained to cancel its mean normal stresses across the line, which leaves shear stresses of up to 0.1 GPa. One dislocation takes the defect.", "method": "Plane-wave PAW DFT in our DFT code, at 0 K, with no vibrations or spin–orbit coupling. Every run has a cutoff of 330 eV (the middle of its fade, and below the program's default for many elements), with our DFT code's larger frozen core for Ta, and Gaussian smearing of 0.25 eV. PBEsol relaxed the structures, at its own lattice. The values in r²SCAN and RPBE are single points on those, scaled to each one's own volume. Each supercell's energy follows our DFT code's search for lower electronic states, magnetic ones included. The reference is a perfect supercell of 252 atoms with the same length along the line. Forces are under 0.02 eV/Å, with the atoms over 11 Å across the line from the defect held, on a 1×1×2 k-mesh that is shifted by a quarter step. Half-shifted meshes of 2×2×7 and 3×3×7 in the two cells, run from the same moments with no new search, change PBEsol's binding by -0.01 eV, which is added to each method's value. They also decide between places within 0.08 eV.", "search": "At the core the learned potential PET-MAD made 88 relaxations, from unlike hollows and other places and from random leaps. DFT relaxed 4 structures: the lowest of those. The perfect crystal was searched likewise, with 2 in DFT.", "known_errors": "This kind of calculation narrowly missed its check against measurements. r²SCAN gave 9 of 13 bindings within a factor of 1.5 (median error 18%), while H in Al, N in Fe, O in Ta and Ag in Al were 36 to 70% too weak. Differences between like cases had 13 of 16 signs right, but a median error of 53%, where 50% was allowed. That covers only the hosts Al, Fe, Ni, Cu, Ag, Ta and W. In a test with embedded-atom potentials, this cell bound a vacancy 25% more strongly in W and 1% more strongly in Fe than a cell over twice as wide. In 5 DFT repeats, a line at least half as long again changed the binding by 0.015 eV (3%) on average. In 11 random cases, a search twice as wide and from another seed changed none by over 0.03 eV (3%). On nine bindings in Al, Cu, Mo and W, eight of them in smaller cells, r²SCAN in VASP differed by 0.012 eV (2%) on average, and by at most 0.035 eV (9%). On 27 in Al, Nb and Ta it differed by 0.029 eV (4%) on average, and most for Fe, whose moments differed too: by 0.12 eV (14%) in Ta, and by 0.23 eV in Nb, where our DFT code found no binding. In 58 tests of r²SCAN, PBEsol and RPBE on small cells, these settings gave forces within 0.5% of those at 600 eV with the default cores.", "binding_energy_eV": {"PBEsol": 1.51, "r²SCAN": 1.5, "RPBE": 1.64}, "agreement": "All find attraction. They span 0.14 eV, or 9% of their mean size.", "by_place": {"about": "PBEsol's binding at each unlike place that it relaxed, on the relaxations' mesh, plus the finer meshes' change of the best place's binding. So the other rows can be 0.1 eV off.", "columns": ["x from the core's middle (Å)", "y", "the clean site's volume (% over the crystal's)", "nearest atoms", "binding (eV)"], "rows": [[0.4, 1.7, 12.6, "3 Ta at 1.95–2.40 Å", 1.51], [-1.2, 1.7, 11.2, "3 Ta at 1.95–2.43 Å", 1.3]]}, "structures_in_PBEsol": {"about": "Of the main states. Atoms are given in Å from the guest, with z along the line, and at the core y normal to {011}. The crystal's nearest neighbours are 2.84 Å apart. An interstitial's clean site is the six nearest atoms of the clean cell. A Löwdin charge depends on its basis, and suits only a comparison of the two places.", "clean_core": {"atoms_unlike_the_crystal's_by_common_neighbour_analysis_in_4.64_ang_of_line": {"other": 10}}, "at_the_core": {"ang_from_the_core's_middle": 1.7, "side": "away from the extra half-plane (stretched)", "clean_site's_Voronoi_volume_percent_over_the_crystal's": 12.6, "nearest_atoms": "3 Ta at 1.95–2.40 Å", "host_atoms_that_moved_over_0.3_bonds": 0, "Lowdin_charge_e": 0.17, "moment_added_to_the_cell_muB": 0.0, "atoms": ["He 0.00 0.00 0.00", "Ta 0.01 1.95 0.00", "Ta 2.40 -0.02 -0.01", "Ta -2.40 -0.02 0.00", "Ta 0.01 -0.16 2.91", "Ta 0.00 -0.17 -2.92", "Ta 1.40 -2.63 0.00", "Ta -1.45 -2.64 0.00", "Ta -1.80 2.01 2.29", "Ta -1.81 2.01 -2.30", "Ta 1.83 2.01 2.29", "Ta 1.83 2.01 -2.30", "Ta -0.02 -2.80 2.29", "Ta -0.02 -2.80 -2.30"]}, "in_the_perfect_crystal": {"nearest_atoms": "4 Ta at 1.99–2.00 Å", "host_atoms_that_moved_over_0.3_bonds": 0, "Lowdin_charge_e": 0.26, "moment_added_to_the_cell_muB": 0.0, "atoms": ["He 0.00 0.00 0.00", "Ta -1.78 0.64 0.64", "Ta 0.00 0.63 -1.89", "Ta 0.00 -1.90 0.61", "Ta 1.78 0.64 0.64", "Ta 0.00 0.60 2.91", "Ta -1.65 -1.76 -1.76", "Ta 1.65 -1.76 -1.76", "Ta 0.00 2.93 0.59", "Ta -1.64 -1.74 2.90", "Ta -3.29 -1.74 0.58", "Ta -3.29 0.58 -1.75", "Ta 1.65 -1.74 2.90", "Ta 3.29 0.58 -1.74", "Ta -1.64 2.91 -1.74", "Ta 3.29 -1.74 0.58", "Ta 1.65 2.91 -1.74"]}}, "run_times": ["PBEsol relaxation of the host alone in the dipole's cell, with a search for lower electronic states, in our DFT code (408 atoms): 94 s on one H100.", "a search of a defect's sites and shapes, with the learned potential PET-MAD, 2 runs (252 to 408 atoms): 328 to 590 s each on 16 vCPUs (AMD EPYC).", "PBEsol relaxation of the defect in the dipole's cell, with a search for lower electronic states, in our DFT code, 4 runs (409 atoms): 96 to 119 s each on one H100.", "PBEsol single point of the host alone in the dipole's cell, on a finer mesh, in our DFT code (408 atoms): 31 s on one H100.", "PBEsol single point of the defect in the dipole's cell, on a finer mesh, in our DFT code (409 atoms): 31 s on one H100.", "r²SCAN single point of the defect in the dipole's cell, with a search for lower electronic states, in our DFT code (409 atoms): 132 s on one H100.", "r²SCAN single point of the host alone in the dipole's cell, with a search for lower electronic states, in our DFT code (408 atoms): 131 s on one H100.", "RPBE single point of the defect in the dipole's cell, with a search for lower electronic states, in our DFT code (409 atoms): 72 s on one H100.", "RPBE single point of the host alone in the dipole's cell, with a search for lower electronic states, in our DFT code (408 atoms): 87 s on one H100.", "PBEsol relaxation of the host alone in the perfect supercell, with a search for lower electronic states, in our DFT code (252 atoms): 33 s on one H100.", "PBEsol relaxation of the defect in the perfect supercell, with a search for lower electronic states, in our DFT code, 2 runs (253 atoms): 37 to 39 s each on one H100.", "PBEsol single point of the host alone in the perfect supercell, on a finer mesh, in our DFT code (252 atoms): 27 s on one H100.", "PBEsol single point of the defect in the perfect supercell, on a finer mesh, in our DFT code (253 atoms): 24 s on one H100.", "r²SCAN single point of the defect in the perfect supercell, with a search for lower electronic states, in our DFT code (253 atoms): 53 s on one H100.", "r²SCAN single point of the host alone in the perfect supercell, with a search for lower electronic states, in our DFT code (252 atoms): 57 s on one H100.", "RPBE single point of the defect in the perfect supercell, with a search for lower electronic states, in our DFT code (253 atoms): 32 s on one H100.", "RPBE single point of the host alone in the perfect supercell, with a search for lower electronic states, in our DFT code (252 atoms): 38 s on one H100."]}